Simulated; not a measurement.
{"formula": "La6NiGe2S14", "space_group": "P3", "property": "surface energy and band edges", "of": {"face": "(1 0 -1 1)", "terminations": ["La (out of LaS2), with S at 0.19 Å, GeS at 0.50 Å, S at 1.16 Å, half a plane of S at 1.48 Å and LaS at 2.34 Å beneath it as cut", "half a plane of S, with La at 0.51 Å, 2 S (out of LaS2) at 1.47 Å and GeS at 1.84 Å beneath it as cut"]}, "method": {"name": "r²SCAN on a slab", "program": "dft"}, "notes": ["The cut isn't flat, but goes round some atoms.", "The cut breaks 14.5 La–S (2.94 to 3.30 Å) and 0.9 Ge–S (2.22 Å) bonds per nm², for the two new faces together.", "The slab's two sides differ, so its energy and stress are their means, and any pair of numbers is in the order of the terminations.", "The slab is bare and stoichiometric. A learned potential (PET-OMat) chose its cut.", "The remaining notes are on the crystal's structure and ground state.", "r²SCAN can choose the wrong magnetic order, or give one to a crystal that really has none."], "caution": "Some of these results are doubtful; see the notes after them.", "values": {"mean_surface_energy_J_per_m2": null, "ionisation_energy_eV": null, "electron_affinity_eV": null}, "structure": {"cell": {"a": 10.337, "c": 5.851}, "sites": [["La", "3d", 0.1253, 0.3553, 0], ["La", "3d", 0.3545, 0.2277, 0.5008], ["Ni", "1a", 0, 0, 0.2329], ["Ge", "1b", "1/3", "2/3", 0.5802], ["Ge", "1c", "2/3", "1/3", 0.0862], ["S", "1b", "1/3", "2/3", 0.2082], ["S", "1c", "2/3", "1/3", 0.7137], ["S", "3d", 0.0857, 0.2374, 0.4669], ["S", "3d", 0.1074, 0.5869, 0.7278], ["S", "3d", 0.2378, 0.155, 0.0029], ["S", "3d", 0.5226, 0.1071, 0.2328]], "relaxed_in": "r²SCAN", "starting_structure": "a guess, made by putting other elements into another crystal's structure, and relaxing or resizing it with learned potentials", "slab": {"atoms": 115, "thickness_A": 24.5, "surface_cell": {"a": 10.34, "b": 11.88, "gamma": 115.8}}}, "ground_state": {"method": "r²SCAN", "program": "dft", "energy_above_hull_meV_per_atom": 0, "magnetic_order": "ferromagnetic", "kind_of_order_is_decided_in_this_method": false}, "notes_on_the_results": {"notes": ["As cut, the slab has an electric field inside, from a polar cut or from charge that passes between its sides, and it wasn't relaxed. Another termination of this face needn't have one. Such a field tilts a slab's levels, and makes its energy depend on its thickness. So its figures are unreliable, and none is given as a value.", "The remaining notes are on the crystal's structure and ground state.", "The magnetic order is undecided, since the lowest states are too close to rank with confidence.", "The gap depends on the order: in r²SCAN and on the same k-points, another state, with opposed spins and no net moment, has a gap that is 0.11 eV wider.", "Without a U, the gap in r²SCAN of a compound with moments on an open d shell can be several times too narrow."], "on_the_method": {"known_error": "None applies, since it gives no value."}}, "run_times": {"this_property": ["The learned potential PET-OMat, first guess at the structure, which DFT may not use (23 atoms): 9 s on 4 vCPUs (Intel Xeon).", "The learned potential PET-OMat, screening and relaxations of candidate slabs, 5 runs: from 83 s (at most 96 atoms, 1 face) to 4.6 min (at most 96 atoms, 12 faces) on 16 vCPUs, summing to 12 min.", "r²SCAN single point, 21 runs (spin-polarised): from 38 s (46 atoms, 4 k-points, cell with vacuum) to 12 min (46 atoms, 240 k-points) on 16 vCPUs (Intel Xeon), summing to 81 min.", "r²SCAN single point, 4 runs (23 atoms, spin-polarised): from 44 s to 90 s (both of those: 20 k-points) on 4 vCPUs (Intel Xeon), summing to 5.0 min.", "r²SCAN single point, 4 runs (30 k-points, spin-polarised, cell with vacuum): from 14 min (115 atoms) to 33 min (138 atoms) on 32 vCPUs (Intel Xeon), summing to 82 min.", "r²SCAN relaxation in a fixed cell, 5 runs (spin-polarised, cell with vacuum): from 74 s (46 atoms, 6 k-points, 5 steps) to 7.1 min (69 atoms, 16 k-points, 9 steps) on 16 vCPUs (Intel Xeon), summing to 17 min.", "r²SCAN single point with band energies (69 atoms, 8 k-points, bands at 22 k-points, spin-polarised, cell with vacuum): 10 min on 16 vCPUs (Intel Xeon).", "r²SCAN single point with band energies (23 atoms, 16 k-points, bands at 1 k-point, spin-polarised): 26 s on 4 vCPUs (Intel Xeon).", "HSE06 single point (23 atoms, 16 k-points, spin-polarised): 57 s on 16 vCPUs (AMD EPYC).", "HSE06 single point, 2 runs (46 atoms, spin-polarised, cell with vacuum): 4.9 min (6 k-points) and 7.3 min (4 k-points) on 16 vCPUs (Intel Xeon).", "Together these used 80 vCPU-hours.", "These runs were for 8 cuts of its faces together."]}}